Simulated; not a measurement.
{"formula": "VSe2", "space_group": "P-6m2", "property": "orbital make-up of the electronic states", "method": {"name": "r²SCAN+rVV10, with Löwdin's projections of the states", "program": "our DFT code", "known_error": "In our tests on 61 crystals, our DFT code and VASP agreed within 0.05 eV on a centre and 1 point on a share nine times in ten, but another choice of orbitals often changes a share by 10 to 60% of itself, and typically moves a centre by 0.1 eV, or by 0.3 for an early metal's d and 0.7 for a metal's p."}, "notes": ["Our DFT code projects the states on free atoms' orbitals, made orthogonal by Löwdin's method, and our own script averages over energy, so counts and shares are approximate.", "A shell's centre is the mean energy of the middle 80% of its filled states, over all its element's atoms, and its marks are the means around their 10% and 90% points. Its count includes its share of the bonds, so a formally empty shell has one too.", "Energies are from the valence-band top, and states are counted down to −17 eV. A shell may have gaps between its marks, so its centre is a mean and needn't be a level. Weight in a distant band can pull a mark far out, and the centre too.", "The shares of the highest filled and the lowest empty state are means over any states that are degenerate with them. Those within 0.3 eV can differ, since a flatter band nearby can outweigh that state.", "The rest of the states lies in shells that aren't named, such as most elements' outer s, or in no orbital, as between the atoms. Most metals' empty p shells aren't projected on, so their neighbours' counts and shares take in part of that weight.", "These states are calculated without spin–orbit coupling, which would split Se 4p.", "The remaining notes are on the crystal's structure and ground state.", "r²SCAN+rVV10 can choose the wrong magnetic order, or give one to a crystal that really has none."], "caution": "The crystal's structure or ground state is in some doubt; see the notes after the results.", "structure": {"cell": {"a": 3.337, "c": 25.548}, "sites": [["V", "1a", 0, 0, 0], ["V", "1d", "1/3", "2/3", 0.5], ["V", "2g", 0, 0, 0.2498], ["Se", "2g", 0, 0, 0.4381], ["Se", "2h", "1/3", "2/3", 0.0619], ["Se", "2i", "2/3", "1/3", 0.188], ["Se", "2i", "2/3", "1/3", 0.3118]], "relaxed_in": "r²SCAN+rVV10", "starting_structure": "a guess, made by putting other elements into another crystal's structure, and relaxing or resizing it with learned potentials"}, "values": {"filled_shells": {"V 3d": {"electrons_per_atom": 3.8, "centre_eV": -2.18, "lower_mark_eV": -5.6, "upper_mark_eV": -0.7}, "Se 4p": {"electrons_per_atom": 4.4, "centre_eV": -3.04, "lower_mark_eV": -5.1, "upper_mark_eV": -1.1}}, "shares_within_0.3_eV_of_the_valence_band_top_percent": {"Se 4p": 60, "V 3d": 36, "the rest": 4}, "shares_within_0.3_eV_of_the_conduction_band_bottom_percent": {"V 3d": 83, "Se 4p": 10, "the rest": 7}, "shares_of_the_highest_filled_state_percent": {"V 3d": 63, "Se 4p": 32, "the rest": 5}, "shares_of_the_lowest_empty_state_percent": {"V 3d": 88, "Se 4p": 7, "the rest": 5}}, "ground_state": {"method": "r²SCAN+rVV10", "program": "our DFT code", "energy_above_hull_meV_per_atom": 6, "magnetic_order": "ferrimagnetic", "kind_of_order_is_decided_in_this_method": false}, "notes_on_the_results": {"notes": ["The remaining notes are on the crystal's structure and ground state.", "The crystal's relaxation moved far from the starting structure.", "The magnetic order is undecided, since the lowest states are too close to rank with confidence. Its opposed V moments are equal, as in an antiferromagnet, and it counts as ferrimagnetic only because no symmetry relates their sites.", "Calculated moments can open a gap as narrow as this crystal's in one that is really a metal, as r²SCAN's do in TaSe₂, though a real gap may also be wider."]}, "run_times": {"this_property": ["Our DFT code, r²SCAN+rVV10 single point with density of states (12 atoms, 300 k-points, 1,083-point k-mesh for the density of states, spin-polarised): 1.7 min on 16 vCPUs (Intel Xeon)."]}}